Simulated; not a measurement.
{"material": "P6₃/mmc ZrNi₃(10-10) on P-3m1 ZrSe₂(0001)", "family": "metals on semiconductors and insulators", "design": {"substrate": "ZrSe2", "film": "ZrNi3", "fit": 1}, "method": "One abrupt interface between two stoichiometric slabs in vacuum, at 0 K, with the film strained to the substrate. Indices are on the axes of each space group's standard setting. Each crystal was relaxed beforehand in r²SCAN+rVV10 in VASP. The learned potential PET-MAD ranked its faces and endings, and with D3 chose the arrangement, and but for magnetic metals and some other magnets set the film's thinning and inner displacements and each slab's far face, which DFT holds as they are. r²SCAN+rVV10 in our DFT code (PAW, 480 eV, dipole correction) relaxed up to 6 Å on each side of the interface, and the same atoms of each slab alone, for up to three pairs of endings. The values are those of the pair with the highest work of separation less the cost of its two cuts, which is the potential's less what the bare slabs gain in DFT. Band edges are those of the unstrained bulk crystals in HSE06, plus any spin–orbit shift from r²SCAN in VASP, lined up by the atoms' potentials in each slab's middle, and followed to the interface along any field there.", "check_against_measurements": {"summary": "The barriers were compared with published measurements on 249 pairs, whatever face was measured and with a pair's two barriers related by its measured gap, and were 0.45 eV off for electrons and 0.53 for holes (root mean square), with the largest misses on wide gaps. Their differences between two substrates under one metal beat predicting none, though for electrons only narrowly without the gaps of over 5 eV, but those between two metals on one substrate didn't: they were 0.44 eV off against 0.38, though 70% of those measured at 0.2 eV or more had the right sign. The works were compared with those of 62 pairs, mostly from liquid drops on ceramics or glass and then raised by 28% (the median by which the solid metals' calculated surface energies exceed their liquids' measured surface tensions), and were 0.76 J/m² too high on average, most of all on nitrides, SiC and diamond, and their differences were worse than predicting none (1.04 against 0.54 J/m²). The dipole is unchecked. Where two metals' barriers were calculated to differ by 0.65 eV or more, the measured difference was typically a third of that, so a ranking of metals is the calculation's, and may not hold in real contacts. The 25 electron barriers that were calculated at 0.6 eV or less, with 1.5 eV or more for holes, were 0.5 eV too low on average. About a fifth of the library was added after this comparison: most of its magnets, ordered alloys and semimetals, every crystal of over 24 atoms, and those with Pr, Nd or a noble gas. Eleven electron barriers with those metals, seven of them Cr's, were then 0.77 eV off, or 0.43 without Cr on BN, which was 2.2 eV too low. Three more were stopped unfinished.", "properties": {"electron barrier": {"bar": "missed, with an error in a change of substrate of 0.63 eV, against a bar of 0.40 and 1.31 for predicting no change", "least_change_taken_as_resolved": "0.65 eV"}, "hole barrier": {"bar": "missed, with an error in a change of substrate of 0.80 eV, against a bar of 0.40 and 1.71 for predicting no change", "least_change_taken_as_resolved": "0.8 eV"}}, "failed": {"a barrier's change between two metals on one substrate": "an error of 0.44 eV, against a bar of 0.40 and 0.38 for predicting no change", "work of separation": "an error in a change of 1.04 J/m², against a bar of 0.45 and 0.54 for predicting no change"}}, "known_limit": "Against measurements of liquid metals on crystals with a gap, this method's works of separation did worse than predicting no change. They are those of ideal, clean faces, and can be many times the measured ones, above all on diamond, SiC and nitrides.", "warnings": ["Nothing tests how far the two crystals would react in time, or whether this interface could be grown. Other faces, endings or oxygen contents can give very different values."], "caution": "Some of these results are doubtful; see the notes after them.", "substrate": {"formula": "ZrSe2", "space_group": "P-3m1", "lattice_lengths_A": [3.796, 3.796, 6.192], "face": "(0001)", "cells_in_the_ending": 1, "outer_planes_before_relaxing": "Se, Zr at 1.6 Å", "on_the_relaxed_bare_face": "each element's outermost atom lies at a depth of 0.0 Å for Se and 1.6 Å for Zr", "hse06_gap_eV": 0.85, "r2scan_rvv10_gap_without_spin_orbit_coupling_eV": 0.6, "spin_orbit_coupling_included": true, "bare_ionisation_energy_eV": 5.94, "bare_electron_affinity_eV": 5.1}, "film": {"formula": "ZrNi3", "space_group": "P6_3/mmc", "lattice_lengths_A": [5.248, 5.248, 4.263], "face": "(10-10)", "cells_in_the_ending": 1, "outer_planes_before_relaxing": "ZrNi, Ni₂ at 0.8 Å, Ni₂ at 2.2 Å, ZrNi at 3.0 Å", "on_the_relaxed_bare_face": "each element's outermost atom lies at a depth of 0.0 Å for Zr and 0.2 Å for Ni", "note": "The lattice lengths are the unstrained crystal's, and the bare levels the strained film's.", "bare_work_function_eV": 3.92}, "fit": "4 cells of ZrNi₃(10-10) on 7 of ZrSe₂(0001), with [1-21-6] along [5-4-10], in 87.3 Å² and 180 atoms; the film is strained by +2.0% and −4.3% in the plane and +0.9% along its normal", "values": {"electron_barrier_eV": 0.14, "hole_barrier_eV": 0.7, "work_of_separation_J_per_m2": 1.63, "shortest_distance_across_A": 2.3, "interface_dipole_eV": -1.32}, "standard_errors": {"electron_barrier_eV": 0.2, "hole_barrier_eV": 0.2, "interface_dipole_eV": 0.2}, "definitions": {"electron_barrier_eV": "The substrate's conduction edge less the Fermi level.", "hole_barrier_eV": "The Fermi level less the substrate's valence edge.", "work_of_separation_J_per_m2": "The energy to part the interface into two relaxed slabs, with the film still strained.", "shortest_distance_across_A": "The shortest distance between an atom of the substrate and one of the film.", "interface_dipole_eV": "How far joining raises the film's levels against the substrate's, from where a common vacuum level puts them.", "standard_errors": "Rough allowances for tied endings, a field in a slab, charge in r²SCAN's bands or a semimetal's gap on the k-mesh. They aren't statistical, and leave out the method's own error."}, "search": ["the learned potential PET-MAD, with D3's dispersion, relaxed 32 placings of 2 pairs of endings, and has a work of separation of 1.79 J/m² for this one", "ZrSe₂ ends, before relaxing and in one cell of its face, in Se, Zr at 1.6 Å", "ZrNi₃ ends, before relaxing and in one cell of its face, in ZrNi, Ni₂ at 0.8 Å, Ni₂ at 2.2 Å, ZrNi at 3.0 Å"], "other_endings": ["in the same DFT with ZrNi₃ ending in Ni₂, ZrNi at 0.8 Å, ZrNi at 2.4 Å, which ranks 0.23 J/m² behind: electron barrier 0.15 eV, hole barrier 0.70 eV, dipole −0.28 eV and work of separation 1.42 J/m², with a bare work function of 4.96 eV for ZrNi₃ and Ni–Se nearest across (its joined cell's furthest atom, of Zr, moved 0.41 Å; less sure, for charge in r²SCAN's own bands)"], "bonding": "shortest distance across 2.30 Å (Ni–Se, the film's atom first); contacts within 1.17 times their covalent radii and 0.7 Å of both atoms' shortest: Ni–Se 5.7 per nm² at 2.30–2.80 Å, Zr–Se 10.3 per nm² at 2.73–3.26 Å", "structure": {"cell_A": [[-1.898, 9.862, 0.0], [-7.592, -6.575, 0.0], [0.0, 0.0, 50.4]], "symbols": "Se Zr Se Se Zr Se Se Zr Se Se Zr Se Se Zr Se Se Zr Se Se Zr Se Se Zr Se Se Zr Se Se Zr Se Se Zr Se Se Zr Se Se Zr Se Se Zr Se Se Zr Se Se Zr Se Se Zr Se Se Zr Se Se Zr Se Se Zr Se Se Zr Se Se Zr Se Se Zr Se Se Zr Se Se Zr Se Se Zr Se Se Zr Se Se Zr Se Zr Ni Ni Ni Ni Ni Ni Zr Zr Ni Ni Ni Ni Ni Ni Zr Zr Ni Ni Ni Ni Ni Ni Zr Zr Ni Ni Ni Ni Ni Ni Zr Zr Ni Ni Ni Ni Ni Ni Zr Zr Ni Ni Ni Ni Ni Ni Zr Zr Ni Ni Ni Ni Ni Ni Zr Zr Ni Ni Ni Ni Ni Ni Zr Zr Ni Ni Ni Ni Ni Ni Zr Zr Ni Ni Ni Ni Ni Ni Zr Zr Ni Ni Ni Ni Ni Ni Zr Zr Ni Ni Ni Ni Ni Ni Zr", "substrate_atoms": 84, "positions_from_the_learned_potential_A": [[-3.79, -2.19, 7.29], [-5.7, -3.3, 8.85], [-5.7, -1.09, 10.41], [-3.8, -2.19, 13.43], [-5.69, -3.29, 15.0], [-5.69, -1.1, 16.56], [-3.8, -2.19, 19.62], [-5.69, -3.29, 21.19], [-5.69, -1.1, 22.76], [-3.77, -2.12, 25.73], [-5.67, -3.24, 27.16], [-5.8, -1.19, 28.91], [-5.69, 1.1, 7.29], [-7.6, -0.01, 8.85], [-7.59, 2.19, 10.41], [-5.69, 1.1, 13.43], [-7.59, -0.0, 15.0], [-7.59, 2.19, 16.56], [-5.69, 1.1, 19.62], [-7.59, -0.0, 21.19], [-7.59, 2.19, 22.76], [-5.65, 1.11, 25.75], [-7.63, 0.04, 27.19], [-7.5, 2.05, 28.96], [-1.9, 1.1, 7.29], [-3.8, -0.01, 8.85], [-3.8, 2.19, 10.41], [-1.9, 1.1, 13.43], [-3.8, -0.0, 15.0], [-3.8, 2.19, 16.56], [-1.9, 1.1, 19.62], [-3.8, -0.0, 21.19], [-3.8, 2.19, 22.76], [-1.89, 1.09, 25.77], [-3.79, 0.05, 27.32], [-3.73, 2.26, 28.97], [-3.79, 4.38, 7.29], [-5.7, 3.28, 8.85], [-5.7, 5.48, 10.41], [-3.8, 4.38, 13.43], [-5.69, 3.29, 15.0], [-5.69, 5.48, 16.56], [-3.8, 4.38, 19.62], [-5.69, 3.29, 21.19], [-5.69, 5.48, 22.76], [-3.79, 4.41, 25.76], [-5.66, 3.3, 27.27], [-5.75, 5.51, 28.92], [-7.59, 4.38, 7.29], [-1.9, 9.85, 8.85], [-7.59, -4.38, 10.41], [-7.59, 4.38, 13.43], [0.0, 0.0, 15.0], [-7.59, -4.38, 16.56], [-7.59, 4.38, 19.62], [0.0, 0.0, 21.19], [-7.59, -4.38, 22.76], [-7.56, 4.37, 25.74], [-9.45, 3.27, 27.29], [-7.54, -4.36, 28.89], [-7.59, -2.19, 7.29], [-1.9, 3.28, 8.85], [-1.9, 5.48, 10.41], [-7.59, -2.19, 13.43], [-1.9, 3.29, 15.0], [-1.9, 5.48, 16.56], [-7.59, -2.19, 19.62], [-1.9, 3.29, 21.19], [-1.9, 5.48, 22.76], [-7.62, -2.17, 25.69], [-1.89, 3.31, 27.28], [-1.94, 5.63, 28.98], [-1.9, 7.67, 7.29], [-3.8, 6.57, 8.85], [-1.9, -1.09, 10.41], [-1.9, 7.67, 13.43], [-3.8, 6.57, 15.0], [-1.9, -1.1, 16.56], [-1.9, 7.67, 19.62], [-3.8, 6.57, 21.19], [-1.9, -1.1, 22.76], [-1.93, 7.7, 25.7], [-3.81, 6.63, 27.29], [-1.83, -0.98, 28.99], [-3.69, -1.12, 43.11], [-5.58, -2.76, 42.89], [-3.15, 7.97, 42.35], [-5.17, 6.22, 42.35], [-4.66, -1.97, 40.87], [-2.71, -0.27, 40.87], [-6.06, 5.45, 40.16], [-4.16, 7.1, 40.12], [-1.79, 0.52, 38.56], [-3.69, -1.12, 38.46], [-5.06, 6.31, 37.75], [-3.26, 7.88, 37.75], [-2.79, -0.34, 36.33], [-4.59, -1.91, 36.33], [-4.16, 7.1, 35.61], [-6.06, 5.45, 35.52], [-3.68, -1.12, 33.98], [-5.58, -2.76, 33.93], [-3.18, 7.94, 33.13], [-5.14, 6.24, 33.21], [-4.63, -2.0, 31.77], [-2.72, -0.26, 31.75], [-2.38, 8.83, 31.06], [-4.11, 6.94, 30.86], [-7.48, -4.41, 43.11], [-1.79, 0.52, 42.89], [-6.94, 4.69, 42.35], [-8.97, 2.93, 42.35], [-0.87, 1.32, 40.87], [-6.5, -3.56, 40.87], [-2.26, 8.74, 40.16], [-7.96, 3.81, 40.12], [-5.58, -2.77, 38.56], [-7.48, -4.41, 38.46], [-8.86, 3.02, 37.75], [-7.06, 4.59, 37.75], [-6.58, -3.63, 36.33], [-0.79, 1.38, 36.33], [-7.96, 3.8, 35.61], [-2.25, 8.72, 35.48], [-7.48, -4.41, 33.99], [-1.79, 0.51, 33.92], [-6.99, 4.66, 33.21], [-8.95, 2.95, 33.1], [-0.94, 1.3, 31.81], [-6.44, -3.51, 31.82], [-6.06, 5.42, 31.2], [-8.04, 3.94, 30.83], [-2.74, 5.45, 43.11], [-4.63, 3.81, 42.89], [-7.89, -1.89, 42.35], [-2.33, 2.93, 42.35], [-3.71, 4.61, 40.87], [-1.76, 6.3, 40.87], [-3.21, 2.17, 40.16], [-1.31, 3.81, 40.12], [-8.43, 0.52, 38.56], [-2.74, 5.45, 38.46], [-2.21, 3.02, 37.75], [-8.01, -1.98, 37.75], [-1.84, 6.24, 36.33], [-3.64, 4.67, 36.33], [-1.32, 3.82, 35.61], [-3.21, 2.16, 35.52], [-2.72, 5.47, 33.97], [-4.64, 3.81, 33.95], [-7.91, -1.9, 33.13], [-2.28, 2.97, 33.22], [-3.73, 4.55, 31.84], [-1.69, 6.29, 31.62], [-6.89, -1.19, 31.09], [-1.27, 3.73, 30.86], [-6.53, 2.17, 43.11], [-8.43, 0.52, 42.89], [-4.1, 1.4, 42.35], [-6.12, -0.35, 42.35], [-7.51, 1.32, 40.87], [-5.56, 3.01, 40.87], [-7.01, -1.12, 40.16], [-5.11, 0.52, 40.12], [-4.64, 3.81, 38.56], [-6.53, 2.17, 38.46], [-6.01, -0.26, 37.75], [-4.21, 1.3, 37.75], [-5.63, 2.95, 36.33], [-7.43, 1.38, 36.33], [-5.12, 0.52, 35.61], [-7.02, -1.11, 35.49], [-6.56, 2.16, 33.96], [-8.43, 0.53, 33.77], [-4.13, 1.38, 33.22], [-6.09, -0.32, 33.15], [-7.55, 1.35, 31.6], [-5.56, 3.05, 31.82], [-3.23, 2.23, 31.22], [-5.09, 0.58, 30.88]], "relaxed_positions_A": [[-3.79, -2.19, 7.29], [-5.7, -3.3, 8.85], [-5.7, -1.09, 10.41], [-3.8, -2.19, 13.43], [-5.69, -3.29, 15.0], [-5.69, -1.1, 16.56], [-3.8, -2.19, 19.62], [-5.69, -3.29, 21.19], [-5.69, -1.1, 22.76], [-3.76, -2.15, 25.74], [-5.68, -3.24, 27.18], [-5.8, -1.21, 28.95], [-5.69, 1.1, 7.29], [-7.6, -0.01, 8.85], [-7.59, 2.19, 10.41], [-5.69, 1.1, 13.43], [-7.59, 0.0, 15.0], [-7.59, 2.19, 16.56], [-5.69, 1.1, 19.62], [-7.59, 0.0, 21.19], [-7.59, 2.19, 22.76], [-5.64, 1.09, 25.78], [-7.63, 0.03, 27.23], [-7.55, 2.05, 28.95], [-1.9, 1.1, 7.29], [-3.8, -0.01, 8.85], [-3.8, 2.19, 10.41], [-1.9, 1.1, 13.43], [-3.8, 0.0, 15.0], [-3.8, 2.19, 16.56], [-1.9, 1.1, 19.62], [-3.8, 0.0, 21.19], [-3.8, 2.19, 22.76], [-1.91, 1.08, 25.76], [-3.78, -0.0, 27.35], [-3.72, 2.23, 28.98], [-3.79, 4.38, 7.29], [-5.7, 3.28, 8.85], [-5.7, 5.48, 10.41], [-3.8, 4.38, 13.43], [-5.69, 3.29, 15.0], [-5.69, 5.48, 16.56], [-3.8, 4.38, 19.62], [-5.69, 3.29, 21.19], [-5.69, 5.48, 22.76], [-3.81, 4.38, 25.75], [-5.67, 3.26, 27.31], [-5.72, 5.49, 28.94], [-7.59, 4.38, 7.29], [-1.9, 9.85, 8.85], [-7.59, -4.38, 10.41], [-7.59, 4.38, 13.43], [0.0, 0.0, 15.0], [-7.59, -4.38, 16.56], [-7.59, 4.38, 19.62], [0.0, 0.0, 21.19], [-7.59, -4.38, 22.76], [-7.54, 4.37, 25.77], [-9.47, 3.28, 27.28], [-7.55, -4.37, 28.88], [-7.59, -2.19, 7.29], [-1.9, 3.28, 8.85], [-1.9, 5.48, 10.41], [-7.59, -2.19, 13.43], [-1.9, 3.29, 15.0], [-1.9, 5.48, 16.56], [-7.59, -2.19, 19.62], [-1.9, 3.29, 21.19], [-1.9, 5.48, 22.76], [-7.61, -2.18, 25.69], [-1.88, 3.32, 27.27], [-1.93, 5.58, 28.94], [-1.9, 7.67, 7.29], [-3.8, 6.57, 8.85], [-1.9, -1.09, 10.41], [-1.9, 7.67, 13.43], [-3.8, 6.57, 15.0], [-1.9, -1.1, 16.56], [-1.9, 7.67, 19.62], [-3.8, 6.57, 21.19], [-1.9, -1.1, 22.76], [-1.92, 7.68, 25.68], [-3.78, 6.6, 27.29], [-1.79, -1.01, 28.98], [-3.69, -1.11, 43.14], [-5.59, -2.76, 42.92], [-3.15, 7.98, 42.38], [-5.17, 6.23, 42.38], [-4.66, -1.96, 40.9], [-2.71, -0.27, 40.9], [-6.06, 5.46, 40.19], [-4.16, 7.11, 40.15], [-1.79, 0.53, 38.59], [-3.69, -1.11, 38.49], [-5.06, 6.32, 37.78], [-3.26, 7.89, 37.78], [-2.79, -0.33, 36.36], [-4.59, -1.9, 36.36], [-4.16, 7.1, 35.64], [-6.06, 5.46, 35.54], [-3.69, -1.12, 34.0], [-5.59, -2.75, 33.95], [-3.17, 7.94, 33.16], [-5.15, 6.24, 33.22], [-4.65, -1.99, 31.8], [-2.73, -0.26, 31.78], [-2.36, 8.82, 31.08], [-4.12, 6.97, 30.91], [-7.48, -4.4, 43.14], [-1.79, 0.53, 42.92], [-6.94, 4.7, 42.38], [-8.97, 2.94, 42.38], [-0.87, 1.33, 40.9], [-6.51, -3.55, 40.9], [-2.26, 8.75, 40.19], [-7.96, 3.82, 40.15], [-5.59, -2.76, 38.59], [-7.49, -4.4, 38.49], [-8.86, 3.03, 37.78], [-7.06, 4.6, 37.78], [-6.58, -3.62, 36.36], [-0.79, 1.39, 36.36], [-7.96, 3.81, 35.64], [-2.26, 8.74, 35.5], [-7.48, -4.4, 34.01], [-1.79, 0.52, 33.94], [-6.99, 4.66, 33.22], [-8.95, 2.96, 33.13], [-0.94, 1.3, 31.82], [-6.45, -3.51, 31.83], [-6.07, 5.42, 31.21], [-8.03, 3.93, 30.87], [-2.74, 5.46, 43.14], [-4.64, 3.82, 42.92], [-7.89, -1.88, 42.38], [-2.33, 2.94, 42.38], [-3.72, 4.62, 40.9], [-1.76, 6.31, 40.9], [-3.21, 2.17, 40.19], [-1.32, 3.82, 40.15], [-8.43, 0.53, 38.59], [-2.74, 5.46, 38.49], [-2.22, 3.03, 37.78], [-8.01, -1.97, 37.78], [-1.84, 6.24, 36.36], [-3.64, 4.68, 36.36], [-1.31, 3.82, 35.65], [-3.21, 2.17, 35.54], [-2.73, 5.47, 34.0], [-4.64, 3.82, 33.98], [-7.91, -1.9, 33.15], [-2.29, 2.97, 33.23], [-3.74, 4.57, 31.86], [-1.71, 6.31, 31.69], [-6.93, -1.17, 31.11], [-1.27, 3.75, 30.91], [-6.53, 2.17, 43.14], [-8.43, 0.53, 42.92], [-4.1, 1.41, 42.38], [-6.12, -0.34, 42.38], [-7.51, 1.33, 40.9], [-5.56, 3.02, 40.9], [-7.01, -1.11, 40.19], [-5.11, 0.53, 40.15], [-4.64, 3.82, 38.59], [-6.54, 2.17, 38.49], [-6.01, -0.25, 37.78], [-4.21, 1.31, 37.78], [-5.63, 2.96, 36.36], [-7.44, 1.39, 36.36], [-5.12, 0.53, 35.64], [-7.01, -1.11, 35.51], [-6.55, 2.17, 33.99], [-8.43, 0.53, 33.84], [-4.13, 1.38, 33.23], [-6.1, -0.31, 33.17], [-7.55, 1.35, 31.67], [-5.55, 3.05, 31.84], [-3.23, 2.22, 31.23], [-5.1, 0.58, 30.92]], "largest_force_eV_per_A": 0.014}, "notes_on_the_results": {"warnings": ["The Fermi level has reached r²SCAN's own conduction band, whose carriers hold it back, so the barriers are less sure. The edges are read just behind the relaxed atoms."]}, "run_times": ["structure search with the learned potential PET-MAD and D3 (180 atoms): 271 s on 16 vCPUs (AMD EPYC).", "r²SCAN+rVV10 potentials and edges of a bulk crystal in our DFT code (3 atoms): 6 s on 16 vCPUs (AMD EPYC).", "HSE06 band edges of a bulk crystal in our DFT code (3 atoms): 7 s on 16 vCPUs (AMD EPYC).", "r²SCAN+rVV10 relaxation of a slab in our DFT code, 5 runs (84 to 180 atoms): 45 to 2,089 s each on 16 vCPUs (AMD EPYC, Intel Xeon).", "r²SCAN+rVV10 single point of a slab in our DFT code, 2 runs (180 atoms): 475 to 1,101 s each on 60 vCPUs (AMD EPYC, Intel Xeon).", "r²SCAN+rVV10 single point of a slab in our DFT code, 3 runs (84 to 96 atoms): 120 to 141 s each on 16 vCPUs (AMD EPYC, Intel Xeon)."]}